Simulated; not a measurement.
{"series": "Ions by the loss of Me from SiMeₙ(NHSiMe3), in the gas", "what_changes": "the number of Me ligands, n", "about": "These values are gathered from the members' own records, and the series may have further members that aren't given here. A pair of members is compared in the methods that have both. The methods disagree on it if two put it in opposite orders, each by more than any stated margin, and it's otherwise too close to tell if one is within that margin. Signs are counted likewise. A percentage is null where the mean size is within the margin. Agreement between methods doesn't show that they're right.", "quantities": [{"quantity": "the threshold at 0 K of dissociative attachment, with the electron on what is lost, in eV", "methods_and_checks": ["A threshold is the least energy that an electron has to bring for the parts at rest, with no barrier or resonance calculated, and a negative one means that the step gives out energy. Single points in PySCF, in a triple-zeta basis with diffuse functions (quadruple zeta for CCSD(T)), on ωB97X-D3(BJ) structures, with a shared spin–orbit shift and, unless the value is vertical, zero-point energy. A member may never have been made. Each ion has the lowest form that any start reached. Other isomers weren't searched for, and may lie lower. Thresholds of attachment aren't checked against measurements."], "members": [{"member": "e⁻ + SiMe2(NHSiMe3) → SiMe(NHSiMe3) + CH3⁻", "ωB97M-V": 1.98, "PBE0-D3(BJ)": 2.35, "r²SCAN-D4": 2.36, "B2GP-PLYP-D3(BJ)": 2.18, "CCSD(T)": 2.04}, {"member": "e⁻ + SiMe3(NHSiMe3) → SiMe2(NHSiMe3) + CH3⁻", "ωB97M-V": 3.96, "PBE0-D3(BJ)": 3.85, "r²SCAN-D4": 3.73, "B2GP-PLYP-D3(BJ)": 3.89, "CCSD(T)": 3.88}], "agreement": {"margin": 0.05, "all methods": {"on_each_member's_sign": {"agree": 2, "disagree": 0}, "on_each_pair's_order": {"agree": 1, "disagree": 0}}, "PBE0-D3(BJ) against ωB97M-V": {"on_each_member's_sign": {"agree": 2, "disagree": 0}, "on_each_pair's_order": {"agree": 1, "disagree": 0}, "mean_difference": 0.13, "mean_absolute_difference_as_percent_of_the_mean_size": 8.1, "mean_absolute_difference_in_changes_between_members_as_percent_of_their_mean_size": 24.2}, "r²SCAN-D4 against ωB97M-V": {"on_each_member's_sign": {"agree": 2, "disagree": 0}, "on_each_pair's_order": {"agree": 1, "disagree": 0}, "mean_difference": 0.075, "mean_absolute_difference_as_percent_of_the_mean_size": 10.3, "mean_absolute_difference_in_changes_between_members_as_percent_of_their_mean_size": 30.8}, "B2GP-PLYP-D3(BJ) against ωB97M-V": {"on_each_member's_sign": {"agree": 2, "disagree": 0}, "on_each_pair's_order": {"agree": 1, "disagree": 0}, "mean_difference": 0.065, "mean_absolute_difference_as_percent_of_the_mean_size": 4.5, "mean_absolute_difference_in_changes_between_members_as_percent_of_their_mean_size": 13.6}, "CCSD(T) against ωB97M-V": {"on_each_member's_sign": {"agree": 2, "disagree": 0}, "on_each_pair's_order": {"agree": 1, "disagree": 0}, "mean_difference": -0.01, "mean_absolute_difference_as_percent_of_the_mean_size": 2.4, "mean_absolute_difference_in_changes_between_members_as_percent_of_their_mean_size": 7.1}}}]}